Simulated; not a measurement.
{"material": "F-43m YNiBi(110) on Fm-3m ThO₂(110)", "family": "junctions of semiconductors and insulators", "design": {"substrate": "ThO2", "film": "YNiBi", "fit": 1}, "method": "One abrupt interface between two stoichiometric slabs in vacuum, at 0 K, with the film strained to the substrate. Indices are on the axes of each space group's standard setting. Each crystal was relaxed beforehand in r²SCAN+rVV10 in VASP. The learned potential PET-MAD ranked its faces and endings, and with D3 chose the arrangement, and but for magnetic metals and some other magnets set the film's thinning and inner displacements and each slab's far face, which DFT holds as they are. r²SCAN+rVV10 in our DFT code (PAW, 480 eV, dipole correction) relaxed up to 6 Å on each side of the interface, and the same atoms of each slab alone, for up to three pairs of endings. The values are those of the pair with the highest work of separation less the cost of its two cuts, which is the potential's less what the bare slabs gain in DFT. Band edges are those of the unstrained bulk crystals in HSE06, plus any spin–orbit shift from r²SCAN in VASP, lined up by the atoms' potentials in each slab's middle, and followed to the interface along any field there.", "check_against_measurements": {"summary": "The valence offsets were compared with published measurements on 103 pairs, whatever face was measured, and the conduction offsets on 40, many of them derived from measured gaps. They were 0.91 and 0.93 eV off (root mean square). Half of the valence offsets were within 0.38 eV, but 19 missed by over 1 eV, and the worst by 3.9 eV. Sorted afterwards, those with a face that is said to be made neutral by a partly filled plane, or with a warning of a field, did no better than predicting no change, and those with a gap of over 6 eV were about 1.2 eV off. The work and the dipole are unchecked. About a fifth of the library was added after this comparison: most of its magnets, ordered alloys and semimetals, every crystal of over 24 atoms, and those with Pr, Nd or a noble gas.", "properties": {"valence offset": {"bar": "missed, with a mean error in a change of 0.92 eV, against a bar of 0.35 and 1.76 for predicting no change", "least_change_taken_as_resolved": "0.95 eV"}, "conduction offset": {"bar": "missed, with a mean error in a change of 0.70 eV, against a bar of 0.35 and 1.42 for predicting no change", "least_change_taken_as_resolved": "0.95 eV"}}}, "known_limit": "Our DFT code often warns that a k-mesh, which is shifted off Γ, lacks the crystal's symmetry. For 107 bulk crystals with that warning, the HSE06 gaps were within 0.1 eV of VASP's. Its effect on the slabs is untested.", "warnings": ["Spin–orbit coupling may close or invert YNiBi's gap, which these edges don't allow for, so they may be out by a few tenths of an eV.", "Nothing tests how far the two crystals would react in time, or whether this interface could be grown. Other faces, endings or oxygen contents can give very different values."], "caution": "Some of these results are doubtful; see the notes after them.", "substrate": {"formula": "ThO2", "space_group": "Fm-3m", "lattice_lengths_A": [5.59, 5.59, 5.59], "face": "(110)", "cells_in_the_ending": 1, "outer_planes_before_relaxing": "ThO₂, ThO₂ at 2.0 Å", "on_the_relaxed_bare_face": "each element's outermost atom lies at a depth of 0.0 Å for O and 0.1 Å for Th", "hse06_gap_eV": 6.03, "r2scan_rvv10_gap_without_spin_orbit_coupling_eV": 4.88, "spin_orbit_coupling_included": true, "bare_ionisation_energy_eV": 5.78, "bare_electron_affinity_eV": -0.25}, "film": {"formula": "YNiBi", "space_group": "F-43m", "lattice_lengths_A": [6.427, 6.427, 6.427], "face": "(110)", "cells_in_the_ending": 1, "outer_planes_before_relaxing": "YNiBi, YNiBi at 2.3 Å", "on_the_relaxed_bare_face": "each element's outermost atom lies at a depth of 0.0 Å for Bi, 0.2 Å for Y and 0.4 Å for Ni", "note": "The lattice lengths are the unstrained crystal's, and the bare levels the strained film's.", "hse06_gap_eV": 0.22, "r2scan_rvv10_gap_without_spin_orbit_coupling_eV": 0.3, "spin_orbit_coupling_included": true, "bare_ionisation_energy_eV": 3.67, "bare_electron_affinity_eV": 3.45}, "fit": "3 cells of YNiBi(110) on 4 of ThO₂(110), with [1-1-2] along [1-10], in 88.4 Å² and 210 atoms; the film is strained by +0.4% and +0.4% in the plane and −0.2% along its normal", "values": {"valence_offset_eV": 4.26, "conduction_offset_eV": -1.55, "work_of_separation_J_per_m2": 1.0, "shortest_distance_across_A": 2.23, "interface_dipole_eV": 2.15, "alignment": "straddling (type I), with the lower conduction edge in YNiBi and the higher valence edge in YNiBi"}, "standard_errors": {}, "definitions": {"valence_offset_eV": "The film's valence edge less the substrate's.", "conduction_offset_eV": "The film's conduction edge less the substrate's.", "work_of_separation_J_per_m2": "The energy to part the interface into two relaxed slabs, with the film still strained.", "shortest_distance_across_A": "The shortest distance between an atom of the substrate and one of the film.", "interface_dipole_eV": "How far joining raises the film's levels against the substrate's, from where a common vacuum level puts them."}, "search": ["the learned potential PET-MAD, with D3's dispersion, relaxed 32 placings, and has a work of separation of 1.00 J/m² for this one", "ThO₂ ends, before relaxing and in one cell of its face, in ThO₂, ThO₂ at 2.0 Å", "YNiBi ends, before relaxing and in one cell of its face, in YNiBi, YNiBi at 2.3 Å"], "other_endings": [], "bonding": "shortest distance across 2.23 Å (Y–O, the film's atom first); contacts within 1.17 times their covalent radii and 0.7 Å of both atoms' shortest: Y–O 4.5 per nm² at 2.23–2.70 Å, Ni–Th 2.3 per nm² at 2.88–3.46 Å, Bi–Th 3.4 per nm² at 3.34–3.60 Å", "structure": {"cell_A": [[7.905, 0.0, 0.0], [0.0, 11.179, 0.0], [0.0, 0.0, 56.0]], "symbols": "Th O O Th O O Th O O Th O O Th O O Th O O Th O O Th O O Th O O Th O O Th O O Th O O Th O O Th O O Th O O Th O O Th O O Th O O Th O O Th O O Th O O Th O O Th O O Th O O Th O O Th O O Th O O Th O O Th O O Th O O Th O O Th O O Th O O Th O O Th O O Th O O Th O O Th O O Th O O Th O O Y Ni Bi Y Ni Bi Y Ni Bi Y Ni Bi Y Ni Bi Y Ni Bi Y Ni Bi Y Ni Bi Y Ni Bi Y Ni Bi Y Ni Bi Y Ni Bi Y Ni Bi Y Ni Bi Y Ni Bi Y Ni Bi Y Ni Bi Y Ni Bi Y Ni Bi Y Ni Bi Y Ni Bi Y Ni Bi Y Ni Bi Y Ni Bi Y Ni Bi Y Ni Bi Y Ni Bi Y Ni Bi Y Ni Bi Y Ni Bi", "substrate_atoms": 120, "positions_from_the_learned_potential_A": [[1.98, 2.79, 7.55], [0.0, 4.1, 7.45], [0.0, 1.47, 7.45], [0.0, 11.18, 9.22], [1.98, 1.41, 9.35], [1.98, 4.17, 9.35], [1.98, 2.79, 11.34], [7.9, 4.19, 11.32], [7.9, 1.4, 11.32], [0.0, 0.0, 13.29], [1.98, 1.4, 13.29], [1.98, 4.19, 13.29], [1.98, 2.79, 15.27], [0.0, 4.19, 15.27], [0.0, 1.4, 15.27], [0.0, 0.0, 17.25], [1.98, 1.4, 17.25], [1.98, 4.19, 17.25], [1.98, 2.79, 19.22], [0.0, 4.19, 19.22], [0.0, 1.4, 19.22], [0.02, 11.18, 21.2], [1.97, 1.39, 21.15], [1.98, 4.22, 21.16], [2.03, 2.88, 23.05], [7.9, 4.13, 23.07], [0.15, 1.36, 23.28], [7.65, 11.17, 25.05], [3.04, 1.22, 26.93], [2.15, 4.17, 24.91], [1.98, 8.38, 7.55], [0.0, 9.69, 7.45], [0.0, 7.06, 7.45], [0.0, 5.59, 9.22], [1.98, 7.0, 9.35], [1.98, 9.76, 9.35], [1.98, 8.38, 11.34], [7.9, 9.78, 11.32], [7.9, 6.98, 11.32], [0.0, 5.59, 13.29], [1.98, 6.99, 13.29], [1.98, 9.78, 13.29], [1.98, 8.38, 15.27], [0.0, 9.78, 15.27], [0.0, 6.99, 15.27], [0.0, 5.59, 17.25], [1.98, 6.99, 17.25], [1.98, 9.78, 17.25], [1.98, 8.38, 19.22], [0.0, 9.78, 19.22], [0.0, 6.99, 19.22], [7.88, 5.59, 21.15], [2.02, 7.01, 21.29], [1.96, 9.79, 21.19], [1.97, 8.32, 23.23], [0.06, 9.73, 23.21], [7.83, 6.92, 23.15], [0.12, 5.44, 24.97], [1.97, 6.88, 24.94], [1.79, 10.33, 25.57], [5.93, 2.79, 7.55], [3.95, 4.1, 7.45], [3.95, 1.47, 7.45], [3.95, 11.18, 9.22], [5.93, 1.41, 9.35], [5.93, 4.17, 9.35], [5.93, 2.79, 11.34], [3.95, 4.19, 11.32], [3.95, 1.4, 11.32], [3.95, 0.0, 13.29], [5.93, 1.4, 13.29], [5.93, 4.19, 13.29], [5.93, 2.79, 15.27], [3.95, 4.19, 15.27], [3.95, 1.4, 15.27], [3.95, 0.0, 17.25], [5.93, 1.4, 17.25], [5.93, 4.19, 17.25], [5.93, 2.79, 19.22], [3.95, 4.19, 19.22], [3.95, 1.4, 19.22], [3.92, 11.16, 21.22], [5.9, 1.38, 21.28], [5.94, 4.21, 21.15], [5.88, 2.81, 23.21], [3.99, 4.19, 23.04], [3.72, 1.32, 23.29], [4.0, 11.1, 25.19], [5.8, 1.31, 24.92], [5.87, 4.29, 24.98], [5.93, 8.38, 7.55], [3.95, 9.69, 7.45], [3.95, 7.06, 7.45], [3.95, 5.59, 9.22], [5.93, 7.0, 9.35], [5.93, 9.76, 9.35], [5.93, 8.38, 11.34], [3.95, 9.78, 11.32], [3.95, 6.98, 11.32], [3.95, 5.59, 13.29], [5.93, 6.99, 13.29], [5.93, 9.78, 13.29], [5.93, 8.38, 15.27], [3.95, 9.78, 15.27], [3.95, 6.99, 15.27], [3.95, 5.59, 17.25], [5.93, 6.99, 17.25], [5.93, 9.78, 17.25], [5.93, 8.38, 19.22], [3.95, 9.78, 19.22], [3.95, 6.99, 19.22], [4.0, 5.6, 21.17], [5.93, 7.0, 21.17], [5.92, 9.76, 21.29], [5.96, 8.37, 23.23], [3.84, 9.73, 23.25], [4.14, 6.93, 23.31], [3.97, 5.59, 25.17], [6.41, 6.85, 25.69], [5.92, 9.81, 24.99], [0.2, 3.1, 48.39], [5.42, 2.2, 48.23], [5.51, 4.93, 48.55], [4.16, 3.09, 46.18], [1.53, 2.15, 46.19], [6.81, 1.22, 46.16], [0.21, 3.09, 43.89], [5.48, 2.16, 43.89], [5.48, 4.95, 43.89], [4.16, 3.09, 41.62], [1.53, 2.16, 41.62], [6.8, 1.22, 41.62], [0.21, 3.09, 39.35], [5.48, 2.16, 39.35], [5.48, 4.95, 39.35], [4.16, 3.09, 37.08], [1.53, 2.16, 37.08], [6.8, 1.22, 37.08], [0.21, 3.09, 34.82], [5.48, 2.16, 34.82], [5.48, 4.95, 34.82], [4.17, 3.11, 32.55], [1.54, 2.15, 32.59], [6.8, 1.23, 32.58], [0.21, 3.1, 30.32], [5.47, 2.14, 30.3], [5.49, 4.93, 30.21], [4.16, 2.83, 27.93], [1.54, 2.17, 28.17], [6.93, 1.18, 28.11], [2.83, 6.82, 48.39], [0.15, 5.92, 48.23], [0.24, 8.66, 48.55], [6.79, 6.82, 46.18], [4.16, 5.88, 46.19], [1.54, 4.94, 46.16], [2.84, 6.82, 43.89], [0.21, 5.88, 43.89], [0.21, 8.68, 43.89], [6.8, 6.82, 41.62], [4.16, 5.88, 41.62], [1.53, 4.95, 41.62], [2.84, 6.82, 39.35], [0.21, 5.88, 39.35], [0.21, 8.68, 39.35], [6.8, 6.82, 37.08], [4.16, 5.88, 37.08], [1.53, 4.95, 37.08], [2.84, 6.82, 34.82], [0.21, 5.88, 34.82], [0.21, 8.68, 34.82], [6.79, 6.82, 32.51], [4.17, 5.88, 32.54], [1.52, 4.96, 32.56], [2.83, 6.8, 30.26], [0.2, 5.9, 30.23], [0.25, 8.66, 30.22], [6.65, 6.91, 27.85], [4.02, 5.81, 28.05], [1.51, 4.89, 28.03], [5.47, 10.55, 48.39], [2.78, 9.65, 48.23], [2.87, 1.2, 48.55], [1.52, 10.54, 46.18], [6.8, 9.6, 46.19], [4.18, 8.67, 46.16], [5.48, 10.54, 43.89], [2.85, 9.61, 43.89], [2.85, 1.22, 43.89], [1.53, 10.54, 41.62], [6.8, 9.61, 41.62], [4.17, 8.68, 41.62], [5.48, 10.54, 39.35], [2.85, 9.61, 39.35], [2.85, 1.22, 39.35], [1.53, 10.54, 37.08], [6.8, 9.61, 37.08], [4.17, 8.68, 37.08], [5.48, 10.54, 34.82], [2.85, 9.61, 34.82], [2.85, 1.22, 34.82], [1.51, 10.52, 32.55], [6.81, 9.59, 32.56], [4.16, 8.67, 32.55], [5.49, 10.53, 30.32], [2.86, 9.59, 30.27], [2.87, 1.21, 30.37], [1.76, 10.63, 27.87], [6.75, 9.7, 28.22], [4.18, 8.67, 27.99]], "relaxed_positions_A": [[1.98, 2.79, 7.55], [0.0, 4.1, 7.45], [0.0, 1.47, 7.45], [0.0, 11.18, 9.22], [1.98, 1.41, 9.35], [1.98, 4.17, 9.35], [1.98, 2.79, 11.34], [7.9, 4.19, 11.32], [7.9, 1.4, 11.32], [0.0, 0.0, 13.29], [1.98, 1.4, 13.29], [1.98, 4.19, 13.29], [1.98, 2.79, 15.27], [0.0, 4.19, 15.27], [0.0, 1.4, 15.27], [0.0, 0.0, 17.25], [1.98, 1.4, 17.25], [1.98, 4.19, 17.25], [1.98, 2.79, 19.22], [0.0, 4.19, 19.22], [0.0, 1.4, 19.22], [0.01, 11.16, 21.19], [1.97, 1.39, 21.14], [1.98, 4.21, 21.16], [2.01, 2.85, 23.07], [7.9, 4.13, 23.06], [0.16, 1.35, 23.25], [7.7, 11.12, 25.04], [2.95, 1.17, 26.77], [2.09, 4.11, 24.95], [1.98, 8.38, 7.55], [0.0, 9.69, 7.45], [0.0, 7.06, 7.45], [0.0, 5.59, 9.22], [1.98, 7.0, 9.35], [1.98, 9.76, 9.35], [1.98, 8.38, 11.34], [7.9, 9.78, 11.32], [7.9, 6.98, 11.32], [0.0, 5.59, 13.29], [1.98, 6.99, 13.29], [1.98, 9.78, 13.29], [1.98, 8.38, 15.27], [0.0, 9.78, 15.27], [0.0, 6.99, 15.27], [0.0, 5.59, 17.25], [1.98, 6.99, 17.25], [1.98, 9.78, 17.25], [1.98, 8.38, 19.22], [0.0, 9.78, 19.22], [0.0, 6.99, 19.22], [7.89, 5.6, 21.16], [2.01, 7.02, 21.27], [1.97, 9.79, 21.2], [1.97, 8.36, 23.27], [0.01, 9.73, 23.16], [7.84, 6.93, 23.15], [0.08, 5.44, 24.97], [1.97, 6.84, 24.93], [1.85, 10.14, 25.26], [5.93, 2.79, 7.55], [3.95, 4.1, 7.45], [3.95, 1.47, 7.45], [3.95, 11.18, 9.22], [5.93, 1.41, 9.35], [5.93, 4.17, 9.35], [5.93, 2.79, 11.34], [3.95, 4.19, 11.32], [3.95, 1.4, 11.32], [3.95, 0.0, 13.29], [5.93, 1.4, 13.29], [5.93, 4.19, 13.29], [5.93, 2.79, 15.27], [3.95, 4.19, 15.27], [3.95, 1.4, 15.27], [3.95, 0.0, 17.25], [5.93, 1.4, 17.25], [5.93, 4.19, 17.25], [5.93, 2.79, 19.22], [3.95, 4.19, 19.22], [3.95, 1.4, 19.22], [3.93, 11.15, 21.22], [5.92, 1.37, 21.25], [5.94, 4.21, 21.15], [5.89, 2.8, 23.21], [3.97, 4.18, 23.06], [3.75, 1.32, 23.27], [4.03, 11.07, 25.2], [5.86, 1.22, 24.84], [5.87, 4.23, 24.98], [5.93, 8.38, 7.55], [3.95, 9.69, 7.45], [3.95, 7.06, 7.45], [3.95, 5.59, 9.22], [5.93, 7.0, 9.35], [5.93, 9.76, 9.35], [5.93, 8.38, 11.34], [3.95, 9.78, 11.32], [3.95, 6.98, 11.32], [3.95, 5.59, 13.29], [5.93, 6.99, 13.29], [5.93, 9.78, 13.29], [5.93, 8.38, 15.27], [3.95, 9.78, 15.27], [3.95, 6.99, 15.27], [3.95, 5.59, 17.25], [5.93, 6.99, 17.25], [5.93, 9.78, 17.25], [5.93, 8.38, 19.22], [3.95, 9.78, 19.22], [3.95, 6.99, 19.22], [3.98, 5.6, 21.18], [5.93, 6.99, 21.17], [5.92, 9.76, 21.24], [5.95, 8.35, 23.22], [3.92, 9.71, 23.21], [4.09, 6.93, 23.28], [3.94, 5.55, 25.14], [6.26, 6.84, 25.57], [5.95, 9.74, 25.05], [0.12, 3.1, 48.31], [5.34, 2.2, 48.15], [5.43, 4.94, 48.47], [4.08, 3.1, 46.1], [1.45, 2.16, 46.11], [6.73, 1.22, 46.08], [0.13, 3.1, 43.81], [5.4, 2.16, 43.81], [5.4, 4.96, 43.81], [4.08, 3.1, 41.54], [1.45, 2.16, 41.54], [6.72, 1.23, 41.54], [0.13, 3.1, 39.27], [5.4, 2.16, 39.27], [5.4, 4.96, 39.27], [4.08, 3.1, 37.01], [1.45, 2.16, 37.01], [6.72, 1.23, 37.0], [0.13, 3.1, 34.74], [5.4, 2.16, 34.74], [5.4, 4.96, 34.74], [4.08, 3.13, 32.48], [1.45, 2.16, 32.52], [6.7, 1.23, 32.49], [0.12, 3.1, 30.28], [5.35, 2.18, 30.25], [5.42, 4.93, 30.11], [3.96, 2.82, 27.89], [1.39, 2.16, 28.17], [6.75, 1.29, 27.98], [2.75, 6.83, 48.31], [0.07, 5.93, 48.15], [0.16, 8.66, 48.47], [6.71, 6.82, 46.1], [4.09, 5.89, 46.11], [1.46, 4.95, 46.08], [2.77, 6.82, 43.81], [0.13, 5.89, 43.81], [0.14, 8.68, 43.81], [6.72, 6.82, 41.54], [4.08, 5.89, 41.54], [1.45, 4.96, 41.54], [2.77, 6.82, 39.27], [0.13, 5.89, 39.27], [0.14, 8.68, 39.27], [6.72, 6.82, 37.01], [4.08, 5.89, 37.01], [1.45, 4.96, 37.0], [2.77, 6.82, 34.74], [0.13, 5.89, 34.74], [0.14, 8.68, 34.74], [6.7, 6.84, 32.45], [4.08, 5.9, 32.47], [1.43, 4.98, 32.48], [2.74, 6.84, 30.2], [0.08, 5.94, 30.22], [0.14, 8.68, 30.12], [6.52, 6.98, 27.79], [3.94, 5.81, 28.01], [1.36, 4.93, 28.02], [5.39, 10.55, 48.31], [2.7, 9.66, 48.15], [2.79, 1.21, 48.47], [1.44, 10.55, 46.1], [6.72, 9.61, 46.11], [4.1, 8.68, 46.08], [5.4, 10.55, 43.81], [2.77, 9.62, 43.81], [2.77, 1.23, 43.81], [1.45, 10.55, 41.54], [6.72, 9.62, 41.54], [4.09, 8.68, 41.54], [5.4, 10.55, 39.27], [2.77, 9.62, 39.27], [2.77, 1.23, 39.27], [1.45, 10.55, 37.01], [6.72, 9.62, 37.01], [4.09, 8.68, 37.0], [5.4, 10.55, 34.74], [2.77, 9.62, 34.74], [2.77, 1.23, 34.74], [1.42, 10.54, 32.48], [6.72, 9.62, 32.47], [4.07, 8.69, 32.47], [5.4, 10.54, 30.21], [2.74, 9.64, 30.2], [2.75, 1.23, 30.31], [1.65, 10.68, 27.89], [6.68, 9.74, 28.04], [4.03, 8.7, 27.9]], "largest_force_eV_per_A": 0.058}, "notes_on_the_results": {"warnings": ["The joined cell has rearranged, moving an atom of O in ThO₂ by 1.9 Å, and another search could end elsewhere.", "The crystals have begun to react or mix, and the values include that. These atoms have lost at least half of their shortest bonds to their own crystal, and are bonded to the other: 1 O of ThO₂ (from Th to Y)."]}, "run_times": ["structure search with the learned potential PET-MAD and D3 (210 atoms): 619 s on 16 vCPUs (AMD EPYC).", "r²SCAN+rVV10 potentials and edges of a bulk crystal in our DFT code, 2 runs (3 atoms): 4 to 10 s each on 16 vCPUs (AMD EPYC).", "HSE06 band edges of a bulk crystal in our DFT code, 2 runs (3 atoms): 6 to 12 s each on 16 vCPUs (AMD EPYC).", "r²SCAN+rVV10 relaxation of a slab in our DFT code (210 atoms): 3,638 s on 16 vCPUs (Intel Xeon).", "r²SCAN+rVV10 single point of a slab in our DFT code (210 atoms): 14,962 s on 16 vCPUs (Intel Xeon).", "r²SCAN+rVV10 relaxation of a slab in our DFT code, 2 runs (90 to 120 atoms): 189 to 311 s each on 16 vCPUs (Intel Xeon).", "r²SCAN+rVV10 single point of a slab in our DFT code, 2 runs (90 to 120 atoms): 151 to 228 s each on 16 vCPUs (AMD EPYC, Intel Xeon)."]}